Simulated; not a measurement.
{"material": "perovskite SrTiO₃ with 6 Ca for Sr in 8 formula units, with its cations in a quasi-random order, stress-free", "wanted": "its energy against competing phases", "series": ["perovskite SrTiO₃ with 6 M for Sr in 8 formula units, with its cations in a quasi-random order, stress-free: M changes", "perovskite SrTiO₃ with n times 1 Ca for Sr, with its cations in a quasi-random order, stress-free: the share changes", "perovskite ATiO₃ with 6 Ca for A in 8 formula units, with its cations in a quasi-random order, stress-free: A changes", "perovskite SrMO₃ with 6 Ca for Sr in 8 formula units, with its cations in a quasi-random order, stress-free: M changes"], "method": "Plane-wave PAW DFT in VASP 6.6.1 (a patched build, r10), at 0 K and without spin, in a neutral periodic cell, Sr₂Ca₆Ti₈O₂₄. It has a cutoff of 600 eV, mostly the GW potentials, a correction for Pulay stress, and 8 k-points, moved a quarter of a step off Γ. Its cations' order is the one in that cell whose pair correlations are nearest to a random alloy's. The learned potential PET-MAD searched for distortions from 34 shaken starts, and PBEsol relaxed its lowest 3 minima and went on from the lowest. As the cell repeats, its remaining Sr atoms form endless rows of sites under 4 Å apart. Each functional relaxed the atoms and the lattice itself, and went on downhill wherever a vibration at Γ was unstable, alone or with a strain, whose stiffness was taken from the learned potential. So only distortions with this cell's period were tried. Each other phase has its own search and relaxations, in a cell and on a k-mesh of its own. HSE06's energies are for the r²SCAN+rVV10 structures, as PBEsol's on a fine k-mesh plus the hybrid's change from it on a coarse one.", "definitions": "A formula unit is that of the undoped host, SrTiO₃, with its share of any added or missing atoms. Energies have no zero-point or thermal part, and no surfaces. A cell's framework is the bonds of the cations on Ti's sites, up to 1.3 times each one's mean length. The cell counts as its phase while it keeps most of the ideal framework's bonds, gains few others, and keeps roughly its shape, so it may be tilted, distorted, or rebuilt around a dopant. Coordinations are Hoppe's effective ones. Other compounds of these elements, which weren't tried, may lie lower.", "known_errors": ["These energies have no check against measurements for such oxides.", "In four cases, finer k-meshes moved these energies by up to 1.5 meV per formula unit (6% of that difference), and HSE06's by up to 4 meV (1% of that one).", "A doped cell is one arrangement, and not an average over them. So the arrangement, and the cell's shape, can decide the sign of a change, and of a trend with the share.", "The learned potential slightly favours polar forms. Of the first 135 cells that were searched again from another seed, two ended lower, by 1 and 4 meV per formula unit. "], "a_formula_unit_could_split_into": {"perovskite SrTiO₃": 0.25, "perovskite CaTiO₃": 0.75}, "its energy over the compounds into which it could split, in meV per formula unit": {"methods_agree_on_the_sign": "yes"}, "each_phase_in_r²SCAN+rVV10": {"perovskite": {"space_group": "P4_2mc", "a_b_c_A": [3.824, 3.824, 3.876], "volume_per_formula_unit_A3": 56.67, "mean_bond_A_and_coordination": {"Ca": [2.489, 7.9], "Sr": [2.659, 10.2], "Ti": [1.941, 5.7]}, "framework's_bonds": {"lost": 0, "new": 0}, "largest_shift_from_an_ideal_site_A": 0.44, "HSE06_gap_eV": 3.92}, "perovskite SrTiO₃": {"space_group": "Cc", "a_b_c_A": [3.899, 3.899, 3.894], "volume_per_formula_unit_A3": 59.2, "mean_bond_A_and_coordination": {"Sr": [2.743, 11.7], "Ti": [1.949, 5.9]}, "framework's_bonds": {"ideal": 24, "lost": 0, "new": 0}, "largest_shift_from_an_ideal_site_A": 0.13, "HSE06_gap_eV": 3.49}, "perovskite CaTiO₃": {"space_group": "Pnma", "a_b_c_A": [3.813, 3.813, 3.802], "volume_per_formula_unit_A3": 55.25, "mean_bond_A_and_coordination": {"Ca": [2.462, 7.7], "Ti": [1.953, 6.0]}, "framework's_bonds": {"ideal": 24, "lost": 0, "new": 0}, "largest_shift_from_an_ideal_site_A": 0.44, "HSE06_gap_eV": 3.97}}, "run_times": ["a search with the learned potential PET-MAD, 3 runs (20 to 40 atoms): 93 to 161 s each on 16 vCPUs (AMD EPYC, Intel Xeon).", "PBEsol relaxation in VASP, 4 runs (40 atoms): 191 to 457 s each on 32 vCPUs (AMD EPYC, Intel Xeon).", "PBEsol forces on displaced atoms in VASP, 3 runs (40 atoms): 1,012 to 1,420 s each on 32 vCPUs (AMD EPYC, Intel Xeon).", "r²SCAN+rVV10 relaxation in VASP (40 atoms): 694 s on 32 vCPUs (Intel Xeon).", "PBEsol permittivity and Born charges by perturbation theory in VASP, 2 runs (40 atoms): 1,560 to 1,672 s each on 32 vCPUs (Intel Xeon).", "r²SCAN+rVV10 forces on displaced atoms in VASP, 2 runs (40 atoms): 732 to 817 s each on 32 vCPUs (AMD EPYC, Intel Xeon).", "r²SCAN+rVV10 relaxation under constant forces in VASP, 2 runs (40 atoms): 1,203 to 1,846 s each on 32 vCPUs (AMD EPYC).", "r²SCAN+rVV10 levels on a fine mesh in VASP (40 atoms): 890 s on 32 vCPUs (AMD EPYC).", "PBEsol relaxation under constant forces in VASP (40 atoms): 564 s on 32 vCPUs (AMD EPYC).", "PBEsol levels on a fine mesh in VASP, 2 runs (40 atoms): 485 to 568 s each on 32 vCPUs (AMD EPYC).", "LDA relaxation in VASP (40 atoms): 266 s on 32 vCPUs (Intel Xeon).", "LDA forces on displaced atoms in VASP (40 atoms): 427 s on 32 vCPUs (Intel Xeon).", "LDA permittivity and Born charges by perturbation theory in VASP (40 atoms): 1,778 s on 32 vCPUs (AMD EPYC).", "LDA relaxation under constant forces in VASP (40 atoms): 507 s on 32 vCPUs (AMD EPYC).", "LDA levels on a fine mesh in VASP (40 atoms): 282 s on 32 vCPUs (Intel Xeon).", "HSE06 single point in VASP, 3 runs (20 to 40 atoms): 371 to 991 s each on 32 vCPUs (AMD EPYC).", "dielectric-dependent hybrid single point in VASP (40 atoms): 926 s on 32 vCPUs (AMD EPYC).", "PBEsol relaxation in VASP, 4 runs (20 atoms): 103 to 316 s each on 16 vCPUs (AMD EPYC, Intel Xeon).", "PBEsol forces on displaced atoms in VASP, 4 runs (20 atoms): 582 to 1,289 s each on 16 vCPUs (AMD EPYC).", "r²SCAN+rVV10 relaxation in VASP, 3 runs (20 atoms): 293 to 1,237 s each on 16 vCPUs (AMD EPYC).", "PBEsol permittivity and Born charges by perturbation theory in VASP, 2 runs (20 atoms): 872 to 1,308 s each on 16 vCPUs (AMD EPYC).", "r²SCAN+rVV10 forces on displaced atoms in VASP, 6 runs (20 atoms): 498 to 1,066 s each on 16 vCPUs (AMD EPYC, Intel Xeon).", "LDA relaxation in VASP, 2 runs (20 atoms): 141 to 856 s each on 16 vCPUs (AMD EPYC).", "LDA forces on displaced atoms in VASP, 4 runs (20 atoms): 135 to 623 s each on 16 vCPUs (AMD EPYC).", "PBEsol levels on a fine mesh in VASP, 2 runs (20 atoms): 107 to 176 s each on 16 vCPUs (AMD EPYC, Intel Xeon)."]}